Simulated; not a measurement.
{"formula": "Fr2Cd2Te2S", "space_group": "C2/m", "property": "Bader charges", "method": {"name": "r²SCAN+rVV10, with Bader's analysis of the density", "program": "our DFT code", "known_error": "In our tests on over 100 crystals, our DFT code's and VASP's mean charges of an element differed by 0.01 e in the median, and by about 0.3 e at most, in perchlorates, where our DFT code's match a calculation with all the electrons."}, "notes": ["A Bader charge is not an oxidation state: in a salt it's usually smaller, and in an alloy it also counts how the atoms share the space.", "Our own script averages the atoms' charges, and gives any maximum of the density on a bond between two like atoms of a non-metal or metalloid to those atoms.", "The values leave out spin–orbit coupling.", "The remaining notes are on the crystal's structure and ground state.", "Nearly all the compounds of Fr from which the hull is built are copies of like elements' compounds, so a missing competing phase is likelier than usual.", "The gap in r²SCAN+rVV10 is typically 20 to 30% too narrow, by our tests.", "With spin–orbit coupling a gap in r²SCAN+rVV10 is usually too narrow, so it needn't be nearer the real one than the gap without."], "structure": {"cell": {"a": 14.722, "b": 4.659, "c": 9.098, "beta": 121.58}, "sites": [["Fr", "4i", 0.4425, 0, 0.6791], ["Cd", "4i", 0.1871, 0, 0.0693], ["Te", "4i", 0.1914, 0, 0.7495], ["S", "2a", 0, 0, 0]], "relaxed_in": "r²SCAN+rVV10", "starting_structure": "a guess, made by putting other elements into another crystal's structure, with its cell estimated from like compounds, by learned potentials and a fit to DFT's volumes"}, "values": {"mean_charges_e": {"Fr": 0.78, "Cd": 0.67, "Te": -0.87, "S": -1.17}, "mean_basin_volumes_Å3": {"Fr": 44.4, "Cd": 22.6, "Te": 48.7, "S": 33.1}}, "ground_state": {"method": "r²SCAN+rVV10", "program": "our DFT code", "energy_above_hull_meV_per_atom": 11, "magnetic_order": "none"}, "run_times": {"this_property": ["Our DFT code, r²SCAN+rVV10 single point with Bader charges (7 atoms, 144 k-points): 55 s on 4 vCPUs (Intel Xeon)."]}}